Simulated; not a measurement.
{"series": "The ideal strength of W5Si3-type crystals in tension along [1 1 0]", "what_changes": "the crystal", "about": "These values are gathered from the members' own records, and the series may have further members that aren't given here. A pair of members is compared in the methods that have both. The methods disagree on it if two put it in opposite orders, each by more than any stated margin, and it's otherwise too close to tell if one is within that margin. Signs are counted likewise. A percentage is null where the mean size is within the margin. Agreement between methods doesn't show that they're right.", "quantities": [{"quantity": "the peak stress, in GPa", "methods_and_checks": ["The ideal strength is the first peak of the true stress against the engineering strain, along a path that keeps the cell's periodicity and the symmetry that the load leaves. It is an upper bound for a crystal with no defects, and real ones usually fail far below it. Each functional followed its own path in VASP 6.6.1 (a patched build). On the cases calculated so far, the main method missed its check against published measurements, most of them taken from abstracts or at second hand: the limit in tension should be at least the strength of the best whiskers, nanowires and sheets, and was 2.4 times that at the median of 31 axes. But it was over 10% below in 5, mostly fcc metals along [1 1 0], whose measurements are themselves doubtful. Over all, the order was right in 84% of the pairs whose measurements differ by over 30%."], "members": [{"member": "W5Si3-type Mo5Si3", "note": "In r²SCAN the path becomes unstable at about 11.4% strain and 25.5 GPa, which is 90% of its highest stress, by a long elastic wave that runs along about (1, 0, 0) in x, y and z and moves the atoms along (0, 0, 1), or else by a phonon at Γ, which is imaginary in the same test. Beyond that the crystal would leave this path. It may fail there, or turn into a less symmetric form that carries more, which wasn't followed.", "r2SCAN": 28.3, "PBEsol": 29.0, "RPBE": 25.5}, {"member": "W5Si3-type W5Si3", "note": "In r²SCAN the path becomes unstable at very roughly 10.0% strain and 25.8 GPa, which is 91% of its highest stress, by a long elastic wave that runs along about (1, 0, 0) in x, y and z and moves the atoms along (0, 0, 1), or else by a phonon at Γ, which is imaginary in the same test. The tests place it only between 25.8 and 27.8 GPa. Beyond that the crystal would leave this path. It may fail there, or turn into a less symmetric form that carries more, which wasn't followed.", "r2SCAN": 28.3, "PBEsol": 27.7, "RPBE": 24.7}], "agreement": {"margin": 0.2, "all methods": {"on_each_member's_sign": {"agree": 2, "disagree": 0}, "on_each_pair's_order": {"agree": 0, "disagree": 0, "too_close_to_tell": 1}}, "PBEsol against r2SCAN": {"on_each_member's_sign": {"agree": 2, "disagree": 0}, "on_each_pair's_order": {"agree": 0, "disagree": 0, "too_close_to_tell": 1}, "mean_difference": 0.05, "mean_absolute_difference_as_percent_of_the_mean_size": 2.3, "mean_absolute_difference_in_changes_between_members_as_percent_of_their_mean_size": null}, "RPBE against r2SCAN": {"on_each_member's_sign": {"agree": 2, "disagree": 0}, "on_each_pair's_order": {"agree": 0, "disagree": 0, "too_close_to_tell": 1}, "mean_difference": -3.2, "mean_absolute_difference_as_percent_of_the_mean_size": 11.3, "mean_absolute_difference_in_changes_between_members_as_percent_of_their_mean_size": null}}}, {"quantity": "the strain at the peak, in per cent", "methods_and_checks": ["The ideal strength is the first peak of the true stress against the engineering strain, along a path that keeps the cell's periodicity and the symmetry that the load leaves. It is an upper bound for a crystal with no defects, and real ones usually fail far below it. Each functional followed its own path in VASP 6.6.1 (a patched build). On the cases calculated so far, the main method missed its check against published measurements, most of them taken from abstracts or at second hand: the limit in tension should be at least the strength of the best whiskers, nanowires and sheets, and was 2.4 times that at the median of 31 axes. But it was over 10% below in 5, mostly fcc metals along [1 1 0], whose measurements are themselves doubtful. Over all, the order was right in 84% of the pairs whose measurements differ by over 30%."], "members": [{"member": "W5Si3-type Mo5Si3", "note": "In r²SCAN the path becomes unstable at about 11.4% strain and 25.5 GPa, which is 90% of its highest stress, by a long elastic wave that runs along about (1, 0, 0) in x, y and z and moves the atoms along (0, 0, 1), or else by a phonon at Γ, which is imaginary in the same test. Beyond that the crystal would leave this path. It may fail there, or turn into a less symmetric form that carries more, which wasn't followed.", "r2SCAN": 17.5, "PBEsol": 20.0, "RPBE": 17.5}, {"member": "W5Si3-type W5Si3", "note": "In r²SCAN the path becomes unstable at very roughly 10.0% strain and 25.8 GPa, which is 91% of its highest stress, by a long elastic wave that runs along about (1, 0, 0) in x, y and z and moves the atoms along (0, 0, 1), or else by a phonon at Γ, which is imaginary in the same test. The tests place it only between 25.8 and 27.8 GPa. Beyond that the crystal would leave this path. It may fail there, or turn into a less symmetric form that carries more, which wasn't followed.", "r2SCAN": 15.0, "PBEsol": 15.0, "RPBE": 15.0}], "agreement": {"margin": 2.0, "all methods": {"on_each_member's_sign": {"agree": 2, "disagree": 0}, "on_each_pair's_order": {"agree": 1, "disagree": 0}}, "PBEsol against r2SCAN": {"on_each_member's_sign": {"agree": 2, "disagree": 0}, "on_each_pair's_order": {"agree": 1, "disagree": 0}, "mean_difference": 1.25, "mean_absolute_difference_as_percent_of_the_mean_size": 7.7, "mean_absolute_difference_in_changes_between_members_as_percent_of_their_mean_size": 100.0}, "RPBE against r2SCAN": {"on_each_member's_sign": {"agree": 2, "disagree": 0}, "on_each_pair's_order": {"agree": 1, "disagree": 0}, "mean_difference": 0.0, "mean_absolute_difference_as_percent_of_the_mean_size": 0.0, "mean_absolute_difference_in_changes_between_members_as_percent_of_their_mean_size": 0.0}}}]}